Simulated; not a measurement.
{"property": "segregation of a dopant, solute or vacancy to a planar fault", "host": "GaAs", "host_structure": "zinc-blende", "fault": "intrinsic stacking fault on (1 1 1)", "guest": "Zn on a site of Ga, at a charge of −1", "series": ["Guests on sites of Ga at the intrinsic stacking fault on (1 1 1) in zinc-blende GaAs"], "definition": "A segregation energy is that of the cell with the guest at a site, less that with it at the reference, 12.7 Å from the fault's middle. A negative one means that the fault binds the guest. The cell has a uniform background of opposite charge, and no free carriers. The record is for this charge alone, which needn't be the stable one. The fault is polar: in r²SCAN an electron's potential energy steps by +0.002 eV across it, as the height rises towards the cation face. So a negative guest lies 0.002 eV higher anywhere above the fault, until free carriers screen the step. Its energies are shifted to count from the crystal on the other side, with the repeated cell's own field taken out. Every method takes r²SCAN's step, so they agree more than they otherwise would. ", "method": "r²SCAN in VASP 6.6.1, with plane waves and PAW, in a fixed periodic cell of 192 sites, in which the faults lie 26 Å apart and the guest 13.9 Å from its images. The learned potential PET-MAD, which knows no charge, relaxed 20 starts, with the guest or its neighbours pushed off each site. r²SCAN relaxed every atom, from each ideal site, shaken and without symmetry. It took the PAW files As, Ga and Zn, and our own optimiser moved the atoms. Any Bader charges are critic2's, on VASP's grid, and any moments are within the PAW spheres. The plane waves had a cutoff of 350 eV, with Gaussian smearing of 0.01 eV, and energies are taken to zero width. The k-mesh was 2×2×1, shifted off Γ. Each final structure was run with and without spin, unless it had closed shells and a gap of over 0.4 eV, and the lower state kept. HSE06 and PBEsol repeated the main sites as single points on r²SCAN's structures, at 350 and 350 eV. The structures were scaled by 1.002 for PBEsol, which brings the pure host to that functional's own volume. HSE06 began from r²SCAN's spin, at the one k-point (¼, ¼, ¼) and with a coarser grid for the orbitals, and its energies add r²SCAN's change from those to its own mesh and grid. There is no spin–orbit coupling, and no vibration or temperature. Neighbours are listed out to 3.00 Å, or to 1.22 times the nearest one's distance if that is more. The clean fault's and the perfect crystal's values are from smaller cells, with their own meshes and cutoffs. VASP's warning BRMIX is harmless where it comes from starting a charged cell with neutral atoms' densities.", "known_errors": "No segregation energy has been checked against a measurement. Wider or longer cells moved ten guests' energies by 0.003 eV (3%) on average, and at most by 0.019. A search with about three times the starts, and harder shakes, changed one of 32 cases drawn at random by over 0.01 eV: an interstitial H, by 0.08. None of those guests had a lone pair. Any checks and tests that are quoted were made in another program, our DFT code, on like cells. On 33 cases in semiconductors, the two programs' segregation energies differed on average by 0.005 eV (2%) in r²SCAN and 0.004 (2%) in HSE06, and at most by 0.04 of 1.5 eV.", "segregation_energy_on_the_site_nearest_the_fault's_middle_eV": {"r2SCAN": 0.014, "HSE06": 0.007, "PBEsol": 0.019}, "agreement": "A method is within 0.01 of zero, so the sign is unsure. They span 0.012, or 90% of their mean size.", "lowest_site_near_the_fault": {"height_ang": -2.88, "segregation_energy_eV": {"r2SCAN": 0.002, "HSE06": 0.0, "PBEsol": 0.007}}, "sites": [{"height_ang": 0.41, "segregation_energy_eV": {"r2SCAN": 0.014, "HSE06": 0.007, "PBEsol": 0.019}, "r2SCAN": {"without_the_guest": {"stacking": "hexagonal", "neighbours_ang": "3 As at 2.459, 1 As at 2.467"}, "neighbours_ang": "4 As at 2.443", "move_off_the_site_ang": 0.02, "bader_charge_e": 0.6, "gap_on_a_mesh_that_misses_the_band_edges_eV": 1.59}}, {"height_ang": -2.88, "segregation_energy_eV": {"r2SCAN": 0.002, "HSE06": 0.0, "PBEsol": 0.007}, "r2SCAN": {"without_the_guest": {"stacking": "hexagonal", "neighbours_ang": "3 As at 2.458, 1 As at 2.467"}, "neighbours_ang": "3 As at 2.436, 1 As at 2.453", "move_off_the_site_ang": 0.01, "bader_charge_e": 0.6, "gap_on_a_mesh_that_misses_the_band_edges_eV": 1.61}}, {"height_ang": 3.7, "segregation_energy_eV": {"r2SCAN": 0.014}, "r2SCAN": {"without_the_guest": {"stacking": "cubic", "neighbours_ang": "4 As at 2.457"}, "neighbours_ang": "1 As at 2.431, 3 As at 2.439", "move_off_the_site_ang": 0.01, "bader_charge_e": 0.6, "gap_on_a_mesh_that_misses_the_band_edges_eV": 1.6}}, {"height_ang": 10.25, "segregation_energy_eV": {"r2SCAN": 0.002}, "r2SCAN": {"without_the_guest": {"stacking": "cubic", "neighbours_ang": "4 As at 2.456"}, "neighbours_ang": "4 As at 2.435", "move_off_the_site_ang": 0.01, "bader_charge_e": 0.5, "gap_on_a_mesh_that_misses_the_band_edges_eV": 1.66}}, {"height_ang": -12.71, "role": "the reference", "stands_at_eV": 0.0, "r2SCAN": {"without_the_guest": {"stacking": "cubic", "neighbours_ang": "4 As at 2.456"}, "neighbours_ang": "3 As at 2.433, 1 As at 2.442", "move_off_the_site_ang": 0.01, "bader_charge_e": 0.5, "gap_on_a_mesh_that_misses_the_band_edges_eV": 1.67}}], "clean_fault_r2SCAN": {"energy_mJ_per_m2": 51.6, "expansion_along_the_normal_ang": 0.034, "volume_for_each_site_ang3": 22.84}, "perfect_crystal_r2SCAN": {"space_group": "F-43m (216)", "unstrained_cell_to_which_the_indices_refer": {"a_ang": 5.672, "b_ang": 5.672, "c_ang": 5.672, "alpha": 90.0, "beta": 90.0, "gamma": 90.0}, "bulk_modulus_at_fixed_shape_and_sites_GPa": 74, "unstrained_gap_on_its_own_denser_mesh_eV": 0.98}, "structures_r2SCAN": {"about": "The atoms are those nearest the guest, in Å from it, with z along the fault's normal.", "cell_ang": [[12.032, -6.947, 0.0], [0.0, 13.893, 0.0], [0.0, 0.0, 26.231]], "at_a_height_of_0.41_ang": ["Zn 0.000 0.000 0.000", "As 0.001 0.001 2.442", "As -1.987 -1.147 -0.837", "As 0.000 2.295 -0.836", "As 1.988 -1.147 -0.836", "Ga -1.979 -1.142 3.272", "Ga 0.000 2.285 3.272", "Ga 1.979 -1.142 3.272", "Ga 1.972 3.473 -0.039", "Ga 3.994 -0.028 -0.039", "Ga -2.022 -3.444 -0.040", "Ga 2.021 -3.445 -0.039", "Ga -3.994 -0.028 -0.039", "Ga -1.974 3.473 -0.039", "Ga -2.010 -1.160 -3.278", "Ga 0.002 2.326 -3.277", "Ga 2.015 -1.161 -3.277", "As 0.003 0.002 -4.114"], "at_the_reference": ["Zn 0.000 0.000 0.000", "As 1.989 1.149 -0.799", "As -0.001 -2.298 -0.799", "As -1.991 1.149 -0.798", "As -0.001 0.000 2.442", "Ga 2.018 1.165 -3.229", "Ga -0.001 -2.332 -3.229", "Ga -2.020 1.165 -3.229", "Ga 2.019 3.447 -0.007", "Ga 3.994 0.025 -0.007", "Ga 1.975 -3.473 -0.007", "Ga -2.020 3.446 -0.007", "Ga -1.976 -3.473 -0.007", "Ga -3.995 0.026 -0.007", "Ga 1.975 -1.141 3.284", "Ga -0.001 2.281 3.284", "Ga -1.976 -1.141 3.284"]}, "run_times": ["r²SCAN relaxation of the perfect crystal, in VASP (2 atoms): 119 s on 16 vCPUs (AMD EPYC).", "r²SCAN relaxation of a fault, with single points of it and of the perfect crystal, in VASP, 2 runs (16 to 28 atoms): 490 to 1,175 s each on 32 vCPUs (AMD EPYC).", "a search of a guest's sites and forms on the learned potential PET-MAD (192 atoms): 70 s on 16 vCPUs (AMD EPYC).", "r²SCAN runs of the wide cell without a guest, in VASP, 2 runs (192 atoms): 554 to 1,644 s each on 32 vCPUs (AMD EPYC).", "r²SCAN relaxation and single point of a guest at one site, in VASP, 5 runs (192 atoms): 1,351 to 1,857 s each on 32 vCPUs (AMD EPYC, Intel Xeon).", "HSE06 single points on r²SCAN's structures, in VASP, 3 runs (192 atoms): 2,573 to 3,922 s each on 32 vCPUs (AMD EPYC, Intel Xeon).", "PBEsol search for the perfect crystal's volume, in VASP (2 atoms): 22 s on 16 vCPUs (Intel Xeon).", "PBEsol single points on r²SCAN's structures, in VASP, 3 runs (192 atoms): 245 to 306 s each on 32 vCPUs (AMD EPYC)."]}